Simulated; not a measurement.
{"material": "amorphous Si₅₉Y₃₄Al₇ oxide", "family": "silicate, aluminate and oxynitride glasses", "design": {"Al": 7, "Mg": 0, "Sr": 0, "La": 0, "Y": 34, "Sc": 0, "Ta": 0, "Ti": 0, "nitrogen": 0}, "nominal_atomic_percent": {"Si": 21.11, "Y": 12.16, "Al": 2.5, "O": 64.22}, "method": "One small cell of this glass, which a learned potential quenched from the melt. r²SCAN in the DFT code relaxed the atoms without spin, in a cell whose volume the potential had set, and HSE06 was run on the result. A gap lies between a cell's highest filled and lowest empty levels at Γ, so tail and defect states count. The formation energy is from the elements' crystals and O₂ and N₂ molecules, with no correction. The quench is many orders of magnitude faster than any real melt's, and the glass has no hydrogen or pores, so a deposited film may be denser or lighter. This composition may crystallise or unmix when it is really melted.", "check_against_measurements": "None of these values has been checked against measurements.", "atoms_in_the_cell": {"Al": 2, "O": 52, "Si": 17, "Y": 10}, "shows_crystalline_order": false, "formation_energy_ev_per_atom": -3.239, "r2scan_gap_ev": 4.651, "hse06_gap_ev": 5.752, "relaxation": {"converged": true, "steps": 8, "energy_change_ev": -0.078, "largest_force_left_ev_per_angstrom": 0.023}, "structure_from_the_learned_potential": {"cubic_cell_side_angstrom": 10.402, "positions_angstrom": {"Al": [[8.496, 3.162, 0.452], [5.801, 7.431, 7.522]], "O": [[2.185, 7.849, 3.54], [4.63, 1.968, 8.947], [5.289, 1.575, 2.638], [3.807, 9.64, 10.012], [9.365, 0.287, 8.036], [9.618, 2.46, 1.773], [3.63, 6.641, 0.241], [10.094, 0.94, 3.937], [5.059, 1.089, 5.737], [1.301, 6.528, 8.907], [0.07, 6.061, 3.588], [9.407, 10.319, 1.471], [1.592, 4.717, 0.665], [3.893, 5.559, 4.892], [7.418, 6.825, 0.994], [3.986, 3.996, 10.383], [4.218, 6.546, 7.288], [6.25, 10.105, 0.834], [9.404, 6.139, 9.443], [10.4, 8.505, 4.77], [9.323, 5.071, 6.724], [8.949, 4.793, 1.33], [7.664, 1.014, 2.988], [8.036, 6.776, 5.125], [3.773, 10.066, 7.363], [9.448, 2.544, 6.737], [7.229, 1.731, 8.246], [0.009, 8.054, 2.102], [3.536, 5.073, 2.384], [7.409, 4.508, 9.906], [7.107, 2.139, 0.695], [3.754, 9.397, 2.083], [5.941, 4.467, 3.571], [2.17, 2.652, 8.909], [5.97, 8.984, 6.63], [9.386, 7.625, 7.399], [2.149, 4.746, 6.908], [9.878, 8.524, 10.008], [4.097, 9.186, 4.748], [9.425, 2.789, 9.331], [4.504, 3.86, 6.824], [7.155, 3.56, 6.174], [5.466, 6.856, 2.962], [7.059, 6.237, 7.485], [2.146, 0.167, 3.55], [5.588, 8.114, 9.11], [1.105, 8.726, 8.09], [3.122, 1.484, 0.762], [1.478, 9.809, 0.775], [1.604, 2.788, 3.847], [8.864, 3.865, 4.267], [1.509, 1.022, 5.903]], "Si": [[8.862, 1.784, 8.114], [3.027, 9.222, 3.554], [10.399, 9.171, 0.962], [3.012, 10.259, 0.847], [8.266, 5.765, 0.127], [3.148, 5.188, 0.795], [9.252, 1.09, 2.553], [8.745, 3.755, 5.873], [3.431, 2.519, 9.938], [6.484, 1.061, 1.72], [4.681, 5.527, 3.468], [3.619, 5.205, 6.457], [1.269, 1.31, 4.313], [8.447, 6.492, 6.639], [10.395, 7.551, 8.785], [4.746, 9.905, 6.053], [0.539, 7.599, 3.583]], "Y": [[0.759, 4.452, 8.675], [5.775, 0.001, 8.986], [5.426, 7.947, 0.973], [6.224, 3.697, 8.215], [3.196, 1.975, 7.008], [0.515, 4.191, 2.631], [0.058, 9.692, 6.521], [6.22, 2.437, 4.367], [7.8, 5.835, 3.25], [3.042, 7.939, 8.755]]}}, "structure_relaxed_by_dft": {"cubic_cell_side_angstrom": 10.402, "positions_angstrom": {"Al": [[8.496, 3.183, 0.462], [5.802, 7.44, 7.495]], "O": [[2.208, 7.838, 3.437], [4.609, 1.945, 8.932], [5.292, 1.601, 2.643], [3.822, 9.623, 10.018], [9.373, 0.301, 8.086], [9.621, 2.474, 1.782], [3.674, 6.61, 0.231], [10.085, 0.933, 3.929], [5.07, 1.081, 5.718], [1.3, 6.524, 8.933], [0.123, 6.034, 3.604], [9.425, 10.352, 1.436], [1.617, 4.704, 0.657], [3.875, 5.592, 4.88], [7.416, 6.839, 0.979], [3.998, 3.969, 10.372], [4.219, 6.545, 7.283], [6.26, 10.137, 0.823], [9.398, 6.134, 9.438], [0.117, 8.482, 4.817], [9.317, 5.062, 6.749], [8.944, 4.805, 1.328], [7.666, 1.023, 2.968], [8.056, 6.783, 5.141], [3.781, 10.06, 7.346], [9.438, 2.533, 6.743], [7.235, 1.739, 8.274], [10.332, 8.065, 2.164], [3.547, 5.04, 2.381], [7.393, 4.527, 9.885], [7.095, 2.18, 0.703], [3.789, 9.449, 2.088], [5.94, 4.487, 3.603], [2.173, 2.671, 8.872], [5.975, 8.982, 6.586], [9.399, 7.619, 7.411], [2.132, 4.771, 6.89], [9.862, 8.495, 10.038], [4.056, 9.178, 4.76], [9.431, 2.82, 9.337], [4.484, 3.854, 6.79], [7.134, 3.562, 6.237], [5.449, 6.861, 2.943], [7.061, 6.253, 7.481], [2.114, 0.155, 3.535], [5.607, 8.136, 9.081], [1.103, 8.728, 8.132], [3.078, 1.473, 0.728], [1.497, 9.717, 0.79], [1.606, 2.779, 3.855], [8.784, 3.855, 4.302], [1.485, 1.014, 5.893]], "Si": [[8.871, 1.791, 8.148], [3.022, 9.226, 3.53], [10.389, 9.148, 0.988], [3.011, 10.25, 0.845], [8.258, 5.765, 0.123], [3.172, 5.166, 0.792], [9.255, 1.097, 2.546], [8.711, 3.754, 5.916], [3.41, 2.511, 9.916], [6.479, 1.091, 1.715], [4.677, 5.533, 3.463], [3.611, 5.21, 6.442], [1.251, 1.303, 4.303], [8.459, 6.487, 6.656], [10.39, 7.539, 8.811], [4.746, 9.904, 6.035], [0.571, 7.583, 3.594]], "Y": [[0.734, 4.468, 8.626], [5.789, 10.398, 8.976], [5.442, 7.955, 0.965], [6.186, 3.683, 8.24], [3.193, 1.962, 6.98], [0.54, 4.189, 2.606], [0.077, 9.688, 6.561], [6.249, 2.458, 4.373], [7.805, 5.836, 3.278], [3.039, 7.931, 8.759]]}}, "run_times": ["a learned potential's quench at 7 K/ps in LAMMPS, 4 melts to a run, 4 runs (397 to 402 atoms): 3,444 to 3,635 s each on 4 vCPUs (AMD EPYC).", "a learned potential's quench of 6 small cells in LAMMPS (81 atoms): 241 s on 4 vCPUs (AMD EPYC).", "r²SCAN relaxation, 6 runs (81 atoms): 20 to 49 s each on 16 vCPUs (AMD EPYC, Intel Xeon).", "r²SCAN single point, 6 runs (81 atoms): 6 to 11 s each on 16 vCPUs (AMD EPYC, Intel Xeon).", "HSE06 single point, 6 runs (81 atoms): 11 to 45 s each on 16 vCPUs (AMD EPYC, Intel Xeon)."]}